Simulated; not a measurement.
{"formula": "AgScW2O8", "space_group": "C2/c", "property": "effective masses", "method": {"name": "r²SCAN without spin–orbit coupling or phonons, as the bare bands' conductivity masses, averaged over each edge's carriers at 300 K", "program": "The DFT code and BoltzTraP2 26.3.1", "known_error": "We have no test on bands as narrow as its holes', whose masses depend strongly on the functional, and whose real carriers often hop as small polarons, while in our tests the electrons' masses of 12 semiconductors were 8% off HSE06's."}, "notes": ["A carrier's mass is the harmonic mean over directions.", "The distance to the next band is the least at one k-point, among the states within 0.1 eV of the edge.", "Spin–orbit coupling on its heavy atoms can change the masses markedly.", "Coordinates of k are in the reciprocal axes of the conventional cell.", "The remaining notes are on the crystal's structure and ground state.", "r²SCAN puts Cu's and Ag's filled d levels too high, so such a compound's gap is typically 0.8 to 1.5 eV too narrow, and can close."], "values": {"electron_mass_mₑ": 2.3, "electron_masses_by_direction_mₑ": {"at 10° from [101]": 1.8, "along b": 2.1, "at 26° from [10−1]": 3.7}, "electron_density_of_states_mass_mₑ": 3.1, "effective_density_of_conduction_states_at_300_K_per_cm3": 1.3e+20, "conduction_bottom_at": "near k = (0.84, 0, 0.1)", "distance_to_the_next_conduction_band_eV": 0.23, "hole_mass_mₑ": 5.0, "hole_masses_by_direction_mₑ": {"at 4° from a": 3.1, "at 4° from the normal to the ab plane": 5.4, "along b": 11}, "hole_density_of_states_mass_mₑ": 7.0, "effective_density_of_valence_states_at_300_K_per_cm3": 4.6e+20, "valence_top_at": "near k = (0.69, 0, −0.5)", "distance_to_the_next_valence_band_eV": 0.0}, "structure": {"cell": {"a": 9.889, "b": 11.851, "c": 5.044, "beta": 90.28}, "sites": [["Ag", "4e", 0, 0.1498, 0.25], ["Sc", "4e", 0, 0.6675, 0.25], ["W", "8f", 0.246, 0.4111, 0.2594], ["O", "8f", 0.1197, 0.3279, 0.0941], ["O", "8f", 0.135, 0.1932, 0.638], ["O", "8f", 0.138, 0.4387, 0.5722], ["O", "8f", 0.1575, 0.0398, 0.0387]], "relaxed_in": "r²SCAN", "starting_structure": "a guess, made by putting other elements into another crystal's structure, and relaxing or resizing it with learned potentials"}, "ground_state": {"method": "r²SCAN", "program": "dft", "energy_above_hull_meV_per_atom": 0, "magnetic_order": "none"}, "run_times": {"this_property": ["r²SCAN single point with band energies, 6 runs (24 atoms, 30 k-points): from 11 s (bands at 33 k-points) to 37 s (bands at 320 k-points) on 16 vCPUs (AMD EPYC), summing to 2.3 min.", "r²SCAN single point with band energies (24 atoms, 30 k-points, bands at 2 k-points): 15 s on 4 vCPUs (AMD EPYC).", "BoltzTraP2, band interpolation and Boltzmann transport (24 atoms, 7 bands, 490 irreducible k-points): 37 s on 4 vCPUs (AMD EPYC).", "Together these used 41 vCPU-minutes."]}}